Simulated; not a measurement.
{"formula": "Ag2SiTe3", "space_group": "Cc", "property": "Seebeck coefficient against doping and temperature", "of": {"carriers": "holes"}, "method": {"name": "Boltzmann equation at a constant relaxation time, on r²SCAN's bands with spin–orbit coupling and without rVV10", "program": "The DFT code and BoltzTraP2 26.3.1", "known_error": "In our tests on 18 doped crystals with gaps under 1 eV in r²SCAN, it missed 76 measured coefficients by 24 μV/K in the median, and nine in ten by under 100."}, "notes": ["BoltzTraP2 interpolated the bands from 312 k-points that symmetry leaves distinct, and misses further points near the edges by about 1 meV.", "The undoped values hang on the gap, and the coefficient above all on the assumption that electrons and holes have the same relaxation time. At 300 and 600 K they hold only for a perfect crystal, since a real one's defects can outnumber so few carriers. At 300 K the coefficient can be tens of μV/K off, since the sums count no state over 18 kT from the Fermi level.", "Each mass is that of one parabolic band with as many holes and the same conductivity or Seebeck coefficient. Those are of the holes alone, and count the undoped crystal's own among them.", "The values without an axis are for grains of all orientations side by side. In so low a symmetry the axes are the conductivity's principal ones, which are found anew at each doping and temperature.", "While one sign of carrier conducts, the coefficient depends on how the relaxation time changes with energy, and not on its length. The second set of values has scattering in proportion to the density of states, which in doped crystals missed measurements by more, nearly always falling short, and sometimes had the wrong sign.", "Doping only moves the Fermi level in the static crystal's bands, which is crude at 10²¹ per cm³. Phonon drag and polarons are left out, and whether the crystal can be so doped or so heated isn't calculated.", "The remaining notes are on the crystal's structure and ground state.", "r²SCAN+rVV10 puts Cu's and Ag's filled d levels too high, so such a compound's gap is typically 0.6 to 1.1 eV too narrow, and can close.", "With spin–orbit coupling a gap in r²SCAN+rVV10 is usually too narrow, so it needn't be nearer the real one than the gap without."], "caution": "Some of these results are doubtful; see the notes after them.", "structure": {"cell": {"a": 7.431, "b": 13.48, "c": 7.399, "beta": 105.87}, "sites": [["Ag", "4a", 0, 0.0958, 0], ["Ag", "4a", 0.0325, 0.2654, 0.5385], ["Si", "4a", 0.0421, 0.42, 0.0421], ["Te", "4a", 0.3884, 0.4161, 0.1143], ["Te", "4a", 0.3988, 0.0695, 0.1777], ["Te", "4a", 0.4135, 0.2321, 0.6507]], "relaxed_in": "r²SCAN+rVV10", "starting_structure": "a guess, made by putting other elements into another crystal's structure, and relaxing or resizing it with learned potentials"}, "values": {"net_doping_per_cm3": [1e+18, 1e+19, 1e+20, 1e+21], "seebeck_coefficient_microvolt_per_K": {"300 K": [422, 243, 121, 47], "600 K": [566, 387, 214, 82], "900 K": [38, 424, 273, 110]}, "seebeck_coefficient_with_scattering_by_density_of_states_microvolt_per_K": {"300 K": [302, 126, 33, -6], "600 K": [317, 251, 93, 10], "900 K": [-315, 83, 151, 31]}, "seebeck_coefficient_by_axis_microvolt_per_K": {"best conducting": {"300 K": [412, 232, 112, 46], "600 K": [558, 375, 205, 77], "900 K": [74, 420, 265, 104]}, "second": {"300 K": [453, 270, 130, 63], "600 K": [574, 396, 215, 105], "900 K": [-54, 421, 267, 134]}, "third": {"300 K": [433, 259, 143, 34], "600 K": [588, 419, 245, 68], "900 K": [51, 438, 305, 99]}}, "conductivity_over_relaxation_time_1e18_per_ohm_m_s": {"300 K": [0.063, 0.59, 4.4, 28], "600 K": [0.043, 0.42, 3.7, 24], "900 K": [0.12, 0.32, 2.9, 21]}, "conductivity_over_relaxation_time_by_axis_1e18_per_ohm_m_s": {"best conducting": {"300 K": [0.13, 1.2, 8.2, 47], "600 K": [0.079, 0.77, 6.6, 40], "900 K": [0.19, 0.57, 5.1, 34]}, "second": {"300 K": [0.034, 0.34, 3.1, 19], "600 K": [0.028, 0.27, 2.5, 17], "900 K": [0.083, 0.21, 1.9, 15]}, "third": {"300 K": [0.026, 0.24, 2.1, 18], "600 K": [0.021, 0.21, 2.0, 15], "900 K": [0.077, 0.19, 1.8, 13]}}, "undoped_seebeck_coefficient_microvolt_per_K": {"300 K": -530, "600 K": -261, "900 K": -135}, "undoped_seebeck_coefficient_with_scattering_by_density_of_states_microvolt_per_K": {"300 K": -927, "600 K": -479, "900 K": -318}, "undoped_seebeck_coefficient_by_axis_microvolt_per_K": {"best conducting": {"300 K": -346, "600 K": -193, "900 K": -107}, "second": {"300 K": -678, "600 K": -378, "900 K": -209}, "third": {"300 K": -771, "600 K": -282, "900 K": -115}}, "undoped_conductivity_over_relaxation_time_1e18_per_ohm_m_s": {"300 K": 1.2e-05, "600 K": 0.01, "900 K": 0.12}, "undoped_conductivity_over_relaxation_time_by_axis_1e18_per_ohm_m_s": {"best conducting": {"300 K": 1.9e-05, "600 K": 0.015, "900 K": 0.2}, "second": {"300 K": 8.9e-06, "600 K": 0.0075, "900 K": 0.094}, "third": {"300 K": 8.7e-06, "600 K": 0.0073, "900 K": 0.082}}, "undoped_carriers_of_each_sign_per_cm3": {"300 K": 43000000000000.0, "600 K": 5.8e+16, "900 K": 1.3e+18}, "fermi_level_below_the_valence_band_top_eV": {"300 K": [-0.05, 0.01, 0.1, 0.27], "600 K": [-0.2, -0.08, 0.06, 0.25], "900 K": [-0.33, -0.2, -0.01, 0.22]}, "conductivity_mass_in_electron_masses": {"300 K": [0.44, 0.48, 0.63, 1.0], "600 K": [0.67, 0.68, 0.76, 1.2], "900 K": [0.91, 0.91, 0.97, 1.4]}, "seebeck_mass_in_electron_masses": {"300 K": [0.57, 0.64, 0.98, 1.6], "600 K": [0.99, 1.0, 1.2, 1.4], "900 K": [1.2, 1.2, 1.3, 1.3]}, "highest_power_factor_over_relaxation_time_1e10_W_per_m_K2_s": {"300 K": 8.4, "600 K": 21, "900 K": 30}, "doping_at_that_power_factor_per_cm3": {"300 K": 4e+20, "600 K": 4e+20, "900 K": 4e+20}, "seebeck_coefficient_at_that_power_factor_microvolt_per_K": {"300 K": 74, "600 K": 137, "900 K": 164}, "with_a_coefficient_of_at_least_100_microvolt_per_K": {"highest_power_factor_over_relaxation_time_1e10_W_per_m_K2_s": {"300 K": 7.5}, "doping_at_that_power_factor_per_cm3": {"300 K": 2e+20}, "seebeck_coefficient_at_that_power_factor_microvolt_per_K": {"300 K": 100}}, "gap_of_these_bands_eV": 0.58}, "ground_state": {"method": "r²SCAN+rVV10", "program": "dft", "energy_above_hull_meV_per_atom": 21, "magnetic_order": "none"}, "notes_on_the_results": {"notes": ["The undoped crystal's own electrons and holes change the coefficient by 10 μV/K or more up to 10¹⁸ per cm³ at 600 K and up to 10¹⁹ at 900 K, and the second set's often at heavier doping and lower temperature too. Those values hang on the gap, and on giving electrons and holes the same relaxation time. r²SCAN usually makes a gap too narrow. HSE06 gives these bands a gap of 0.94 eV.", "The bands have a gap of 0.58 eV, against a gap of 0.72 eV without spin–orbit coupling.", "Within 0.3 eV of their top, the valence bands have maxima at Γ (one valley), at Γ (one valley, 0.14 eV lower), at a point near k = (0.37, 1, −0.38) (2 valleys, in one spin–orbit branch, 0.22 eV lower) and at the zone-boundary point k = (0, 1, 0) (one valley, in one spin–orbit branch, 0.24 eV lower). Here k is in the reciprocal axes of the conventional cell. Valleys with a barrier of under 15 meV between them count as one. Where the coupling parts the spins, a valley that is named for a point may lie beside it.", "The highest power factor is sought among the dopings of 10¹⁷ to 10²¹ per cm³ that give the coefficient the carriers' own sign, and leave the Fermi level within 0.5 eV of the gap. At 300 K its coefficient is under 100 μV/K in size, so the carriers' own conduction of heat would leave a poor thermoelectric.", "The remaining notes are on the crystal's structure and ground state.", "Another structure of this formula, one built by analogy with a form of Ag₂SiS₃, in space group P2_1/c, lies 6 meV per atom below the crystal."]}, "run_times": {"this_property": ["r²SCAN single point, 2 runs (12 atoms): 11 s (3×3×3 k-mesh) and 32 s (5×5×5 k-mesh) on 4 vCPUs (AMD EPYC).", "r²SCAN single point with band energies (12 atoms, 80 k-points, bands at 104 k-points): 28 s on 16 vCPUs (AMD EPYC).", "r²SCAN single point with band energies (12 atoms, 80 k-points, bands at 5 k-points): 22 s on 4 vCPUs (AMD EPYC).", "r²SCAN+SOC single point with band energies, 4 runs (12 atoms, 60 k-points): from 44 s (bands at 26 k-points) to 2.2 min (bands at 139 k-points) on 16 vCPUs (AMD EPYC), summing to 5.2 min.", "BoltzTraP2, band interpolation and Boltzmann transport (12 atoms, 14 bands, 312 irreducible k-points): 15 s on 4 vCPUs (Intel Xeon).", "BoltzTraP2, band interpolation and search for valleys (12 atoms, 14 bands, 312 irreducible k-points): 11 s on 4 vCPUs (Intel Xeon).", "Together these used 96 vCPU-minutes."]}}